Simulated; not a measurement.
{"title": "Bi (adatom) + Si (top layer) → Bi (top layer) + Si (adatom), on Si(001)-2×1, strained by −3.0% in its plane", "sort": "incorporation of an adatom", "process": "epitaxy on Si from the vapour, or its doping, pretreatment or contamination", "equation": "Bi (adatom) + Si (top layer) → Bi (top layer) + Si (adatom)", "surface": "Si(001)-2×1, strained by −3.0% in its plane: rows of dimers, eight to a cell. It is clean.", "series": [{"series": "incorporation of an adatom, as the dopant changes (crystal: Si; face: (001)-2×1; cover: none; strain: strained by −3.0% in its plane)", "what_changes": "the dopant", "here": "Bi"}, {"series": "incorporation of an adatom, as the strain changes (dopant: Bi; crystal: Si; face: (001)-2×1; cover: none)", "what_changes": "the strain", "here": "strained by −3.0% in its plane"}], "method": {"slab": "The slab has 7 atomic layers, and was built, before its strain, at the bulk's r²SCAN+rVV10 lattice constants. Its lowest two layers are held, as is the underside's ending of H. The top's reconstruction and cover were chosen, and weren't tested against others. For this record DFT relaxed all but the 64 held atoms of the slab's 145 (BiSi₁₁₂H₃₂), in a periodic cell of 14.91 by 14.91 Å at 90° (2.22 nm²) that is 25 Å high.", "dft": "Plane-wave PAW DFT in our DFT code, with a cutoff of 510 eV (around which the plane waves fade out), the single k-point (0.25, 0.25), Gaussian smearing of 0.02 eV and a dipole correction. Structures were converged on r²SCAN+rVV10's own forces, to 0.03 eV/Å unless a doubt says otherwise, by our optimiser, in which a learned potential only chooses the next point. Each energy is then a single point with a search for lower electronic states, magnetic ones included. The values in HSE06-D3(BJ), rev-vdW-DF2 and RPBE are such single points on r²SCAN+rVV10's structures, and not those methods' own minima or saddles. RPBE has no dispersion term, so can put a state that dispersion binds, as it does a large adsorbed molecule, far too high.", "search": "Where a state's sites or forms were searched, that was done with the potential PET-MAD (PET-MAD-S 1.6, learned from r²SCAN without spin), with D3(BJ) added. DFT relaxed the lowest few, and its lowest is given, passing over any that were seen to have split or swapped atoms. A lower form may exist.", "warnings": "The optimiser's points go through the program's interface for dynamics, which can warn of a trajectory's energy whenever the search jumps to an unrelated structure. A real change of electronic state at a given structure shows against its single point, and is then listed as a doubt."}, "known_errors": ["This sort of energy hasn't been checked against measurements.", "On our structures, mostly of non-metals, VASP's single points repeated 133 of r²SCAN+rVV10's barriers to 0.008 eV on average (1% of their mean size), and 159 reaction energies to 0.012 eV (1%). A finer k-mesh moved such values by under 0.01 eV on average (under 1%), and by 0.17 eV at most.", "Energies are electronic ones, extrapolated to no smearing, with no zero-point, thermal or entropy terms and no spin–orbit coupling. They hold for this slab and coverage, and the slab's size wasn't varied for this case."], "values": [{"quantity": "incorporation energy", "definition": "The change in energy as an adatom of Bi and one Si atom of the top layer swap roles, which is negative where that is favoured. Each adatom is in the lowest place that was found near the site, other than those in which it enters the lattice, which can be lower. No path between the two was calculated.", "eV": {"r²SCAN+rVV10": -0.17, "HSE06-D3(BJ)": -0.25, "rev-vdW-DF2": -0.18, "RPBE": 0.04}, "agreement": "The slab's 3 methods with dispersion agree on the sign, and span 0.08 eV, or 47% of r²SCAN+rVV10's value. RPBE, without dispersion, has the opposite sign to r²SCAN+rVV10."}], "notes": ["HSE06-D3(BJ)'s values are less sure, since the program warned of the state “Bi as an adatom” and the state “Bi in the top layer, and the Si atom that it displaced as an adatom nearby” (dispersion reference change)."], "states": {"about": "All of these are r²SCAN+rVV10's, unless a key names another method. An atom's number is its place in the cell, and a bonded neighbour is any atom within about 1.3 times the sum of the covalent radii, which at a saddle can be a mere contact. Bader's charges are left out where their basins were doubtful, and on a slab with covalent bonds between like atoms, where their signs can mislead. Löwdin's are on another scale, and are too positive by the electrons that their orbitals miss, as their mean shows. Atoms' moments are Hirshfeld's. A slab's gap and edges are those of the whole thin slab at its k-points, surface states and underside included, so they aren't the material's own. Those points omit Γ, so they can overstate even the slab's gap, and serve only to compare states. The dipole is the whole cell's, and is positive where its positive end is on top.", "each": [{"state": "Bi as an adatom", "formula": "BiSi₁₁₂H₃₂", "forms_relaxed_by_dft": 7, "bonded_neighbours_Å": {"Bi145": "Si16 2.66, Si15 2.67", "Si11": "Si12 2.33, Si23 2.37, Si27 2.37"}, "loewdin_charges_e": {"Bi145": 0.21, "Si11": -0.14, "mean of all atoms": 0.04}, "moments_muB": {"cell": 1.0, "Bi145": 0.82}, "gap_eV": {"r²SCAN+rVV10": 0.85, "HSE06-D3(BJ)": 1.21}, "band_edges_from_the_vacuum_eV": {"r²SCAN+rVV10": {"highest_filled": -5.18, "lowest_empty": -4.32}, "HSE06-D3(BJ)": {"highest_filled": -5.35, "lowest_empty": -4.13}}, "dipole_e_Å": 0.02, "positions_Å": "Si11 7.93 7.48 15.54; Si12 10.12 7.39 14.75; Si15 8.06 11.19 15.08; Si16 10.43 11.16 15.15; Si23 7.53 5.72 14.00; Si27 7.55 9.21 13.97; Bi145 9.19 11.19 17.50"}, {"state": "Bi in the top layer, and the Si atom that it displaced as an adatom nearby", "formula": "BiSi₁₁₂H₃₂", "forms_relaxed_by_dft": 8, "bonded_neighbours_Å": {"Si145": "Si16 2.35, Si12 2.35, Si28 2.42", "Bi11": "Si23 2.66, Si27 2.67, Si12 2.74"}, "loewdin_charges_e": {"Si145": 0.01, "Bi11": 0.18, "mean of all atoms": 0.04}, "moments_muB": {"cell": 1.0, "Si15": 0.56}, "gap_eV": {"r²SCAN+rVV10": 0.78, "HSE06-D3(BJ)": 1.13}, "band_edges_from_the_vacuum_eV": {"r²SCAN+rVV10": {"highest_filled": -5.2, "lowest_empty": -4.42}, "HSE06-D3(BJ)": {"highest_filled": -5.35, "lowest_empty": -4.22}}, "dipole_e_Å": -0.11, "positions_Å": "Bi11 7.88 7.44 15.77; Si12 10.57 7.59 15.27; Si16 10.42 11.04 15.26; Si23 7.54 5.59 13.89; Si27 7.46 9.31 13.92; Si28 11.14 9.32 13.73; Si145 11.89 9.38 16.04"}]}, "run_times": ["relaxations with the learned potential PET-MAD and D3(BJ), 2 runs (145 atoms): 178 to 517 s each on 8 vCPUs (AMD EPYC, Intel Xeon).", "r²SCAN+rVV10 relaxation in our DFT code, with the learned potential PET-MAD choosing the steps, 15 runs (145 atoms): 299 to 1,902 s each on 16 vCPUs (AMD EPYC, Intel Xeon).", "r²SCAN+rVV10 single point in our DFT code, with a search for lower electronic states, 15 runs (145 atoms): 132 to 535 s each on 16 vCPUs (AMD EPYC, AMD EPYC 9755, Intel Xeon, Intel Xeon Platinum 8488C).", "rev-vdW-DF2 single point in our DFT code, with a search for lower electronic states, 2 runs (145 atoms): 121 to 312 s each on 16 vCPUs (AMD EPYC, Intel Xeon).", "RPBE single point in our DFT code, with a search for lower electronic states, 2 runs (145 atoms): 72 to 95 s each on 16 vCPUs (AMD EPYC).", "HSE06-D3(BJ) single point in our DFT code, with a search for lower electronic states (145 atoms): 521 s on 16 vCPUs (AMD EPYC).", "HSE06-D3(BJ) single point in our DFT code, with a search for lower electronic states (145 atoms): 19 s on one H100."]}